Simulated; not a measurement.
{"formula": "Mg10Zn3In3", "space_group": "P-62m", "property": "Bader charges", "method": {"name": "r²SCAN, with Bader's analysis of the density", "program": "our DFT code", "known_error": "In our tests on over 100 crystals, our DFT code's and VASP's mean charges of an element differed by 0.01 e in the median, and by about 0.3 e at most, in perchlorates, where our DFT code's match a calculation with all the electrons."}, "notes": ["Sites are numbered by element in the order of the structure's list, and are given only where an element's atoms differ by 0.05 e or more.", "A Bader charge is not an oxidation state: in a salt it's usually smaller, and in an alloy it also counts how the atoms share the space.", "Our own script averages the atoms' charges, and gives any maximum of the density on a bond between two like atoms of a non-metal or metalloid to those atoms.", "Electrons between the atoms, as in an electride, count as an atom's unless the density has a maximum there."], "structure": {"cell": {"a": 8.295, "c": 5.726}, "sites": [["Mg", "3f", 0.2418, 0, 0], ["Mg", "3g", 0.7563, 0, 0.5], ["Mg", "4h", "1/3", "2/3", 0.243], ["Zn", "3f", 0.6003, 0, 0], ["In", "3g", 0.3973, 0, 0.5]], "relaxed_in": "r²SCAN", "starting_structure": "a guess, made by putting other elements into a known structure and scaling its cell"}, "values": {"mean_charges_e": {"Mg": 1.4, "Zn": -2.07, "In": -2.54}, "charges_of_unlike_sites_e": {"Mg1": 1.33, "Mg2": 1.38, "Mg3": 1.46}, "mean_basin_volumes_Å3": {"Mg": 8.8, "Zn": 37.6, "In": 46.2}, "electrons_outside_the_atoms_per_formula_unit": 0.18}, "ground_state": {"method": "r²SCAN", "program": "our DFT code", "energy_above_hull_meV_per_atom": 72, "magnetic_order": "none"}, "notes_on_the_results": {"notes": ["The density has maxima away from the nuclei, whose 0.18 electrons per formula unit belong to no atom."]}, "run_times": {"this_property": ["Our DFT code, r²SCAN single point with Bader charges (16 atoms, 324 k-points): 64 s on 4 vCPUs (Intel Xeon)."]}}